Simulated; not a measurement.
{"formula": "Hf10Ga6N", "space_group": "P-31m", "property": "Bader charges", "method": {"name": "r²SCAN, with Bader's analysis of the density", "program": "our DFT code", "known_error": "In our tests on over 100 crystals, our DFT code's and VASP's mean charges of an element differed by 0.01 e in the median, and by about 0.3 e at most, in perchlorates, where our DFT code's match a calculation with all the electrons."}, "notes": ["Sites are numbered by element in the order of the structure's list, and are given only where an element's atoms differ by 0.05 e or more.", "A Bader charge is not an oxidation state: in a salt it's usually smaller, and in an alloy it also counts how the atoms share the space.", "Our own script averages the atoms' charges, and gives any maximum of the density on a bond between two like atoms of a non-metal or metalloid to those atoms.", "Electrons between the atoms, as in an electride, count as an atom's unless the density has a maximum there.", "The values leave out spin–orbit coupling."], "structure": {"cell": {"a": 7.936, "c": 5.665}, "sites": [["Hf", "2c", "1/3", "2/3", 0], ["Hf", "2d", "1/3", "2/3", 0.5], ["Hf", "6k", 0.2346, 0, 0.2397], ["Ga", "6k", 0.3974, 0, 0.7461], ["N", "1a", 0, 0, 0]], "relaxed_in": "r²SCAN", "starting_structure": "a guess, made by putting other elements into another crystal's structure, and relaxing or resizing it with learned potentials"}, "values": {"mean_charges_e": {"Hf": 1.23, "Ga": -1.72, "N": -1.96}, "charges_of_unlike_sites_e": {"Hf1": 1.06, "Hf2": 1.08, "Hf3": 1.33}, "mean_basin_volumes_Å3": {"Hf": 16.1, "Ga": 22.6, "N": 12.5}}, "ground_state": {"method": "r²SCAN", "program": "our DFT code", "energy_above_hull_meV_per_atom": 0, "magnetic_order": "none"}, "run_times": {"this_property": ["Our DFT code, r²SCAN single point with Bader charges (17 atoms, 324 k-points): 34 s on 16 vCPUs (AMD EPYC)."]}}